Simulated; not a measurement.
{"material": "C2/m AlNbO₄(110) on I-42m Cu₂ZnGeS₄(110)", "family": "junctions of semiconductors and insulators", "design": {"substrate": "Cu2ZnGeS4", "film": "AlNbO4", "fit": 1}, "method": "One abrupt interface between two stoichiometric slabs in vacuum, at 0 K, with the film strained to the substrate. Indices are on the axes of each space group's standard setting. Each crystal was relaxed beforehand in r²SCAN+rVV10 in VASP. The learned potential PET-MAD ranked its faces and endings, and with D3 chose the arrangement, and but for magnetic metals and some other magnets set the film's thinning and inner displacements and each slab's far face, which DFT holds as they are. r²SCAN+rVV10 in our DFT code (PAW, 480 eV, dipole correction) relaxed up to 6 Å on each side of the interface, and the same atoms of each slab alone, for up to three pairs of endings. The values are those of the pair with the highest work of separation less the cost of its two cuts, which is the potential's less what the bare slabs gain in DFT. Band edges are those of the unstrained bulk crystals in HSE06, plus any spin–orbit shift from r²SCAN in VASP, lined up by the atoms' potentials in each slab's middle, and followed to the interface along any field there.", "check_against_measurements": {"summary": "The valence offsets were compared with published measurements on 103 pairs, whatever face was measured, and the conduction offsets on 40, many of them derived from measured gaps. They were 0.91 and 0.93 eV off (root mean square). Half of the valence offsets were within 0.38 eV, but 19 missed by over 1 eV, and the worst by 3.9 eV. Sorted afterwards, those with a face that is said to be made neutral by a partly filled plane, or with a warning of a field, did no better than predicting no change, and those with a gap of over 6 eV were about 1.2 eV off. The work and the dipole are unchecked. About a fifth of the library was added after this comparison: most of its magnets, ordered alloys and semimetals, every crystal of over 24 atoms, and those with Pr, Nd or a noble gas.", "properties": {"valence offset": {"bar": "missed, with a mean error in a change of 0.92 eV, against a bar of 0.35 and 1.76 for predicting no change", "least_change_taken_as_resolved": "0.95 eV"}, "conduction offset": {"bar": "missed, with a mean error in a change of 0.70 eV, against a bar of 0.35 and 1.42 for predicting no change", "least_change_taken_as_resolved": "0.95 eV"}}}, "known_limit": "Our DFT code often warns that a k-mesh, which is shifted off Γ, lacks the crystal's symmetry. For 107 bulk crystals with that warning, the HSE06 gaps were within 0.1 eV of VASP's. Its effect on the slabs is untested.", "warnings": ["Nothing tests how far the two crystals would react in time, or whether this interface could be grown. Other faces, endings or oxygen contents can give very different values."], "caution": "Some of these results are doubtful; see the notes after them.", "substrate": {"formula": "Cu2ZnGeS4", "space_group": "I-42m", "lattice_lengths_A": [5.262, 5.262, 10.58], "face": "(110)", "cells_in_the_ending": 1, "outer_planes_before_relaxing": "CuS, ZnGeS₂ at 1.9 Å (the cut goes through a plane of Cu₂S₂, and leaves it partly filled, with CuS)", "on_the_relaxed_bare_face": "each element's outermost atom lies at a depth of 0.0 Å for S, 0.7 Å for Cu, 1.9 Å for Ge and 2.5 Å for Zn", "hse06_gap_eV": 1.66, "r2scan_rvv10_gap_without_spin_orbit_coupling_eV": 0.8, "spin_orbit_coupling_included": true, "bare_ionisation_energy_eV": 6.16, "bare_electron_affinity_eV": 4.5}, "film": {"formula": "AlNbO4", "space_group": "C2/m", "lattice_lengths_A": [12.107, 3.755, 6.469], "face": "(110)", "cells_in_the_ending": 1, "outer_planes_before_relaxing": "O, AlO at 0.4 Å, NbO₂ at 0.9 Å, NbO₂ at 1.6 Å", "on_the_relaxed_bare_face": "each element's outermost atom lies at a depth of 0.0 Å for O, 0.6 Å for Al and 0.9 Å for Nb", "note": "The lattice lengths are the unstrained crystal's, and the bare levels the strained film's.", "hse06_gap_eV": 5.12, "r2scan_rvv10_gap_without_spin_orbit_coupling_eV": 4.04, "spin_orbit_coupling_included": true, "bare_ionisation_energy_eV": 8.39, "bare_electron_affinity_eV": 3.27}, "fit": "1 cell of AlNbO₄(110) on 1 of Cu₂ZnGeS₄(110), with [001] along [1-11], in 39.4 Å² and 120 atoms; the film is strained by +3.0% and −2.5% in the plane and −0.4% along its normal", "values": {"valence_offset_eV": -2.31, "conduction_offset_eV": 1.15, "work_of_separation_J_per_m2": 0.88, "shortest_distance_across_A": 1.94, "interface_dipole_eV": -0.08, "alignment": "straddling (type I), with the lower conduction edge in Cu₂ZnGeS₄ and the higher valence edge in Cu₂ZnGeS₄"}, "standard_errors": {}, "definitions": {"valence_offset_eV": "The film's valence edge less the substrate's.", "conduction_offset_eV": "The film's conduction edge less the substrate's.", "work_of_separation_J_per_m2": "The energy to part the interface into two relaxed slabs, with the film still strained.", "shortest_distance_across_A": "The shortest distance between an atom of the substrate and one of the film.", "interface_dipole_eV": "How far joining raises the film's levels against the substrate's, from where a common vacuum level puts them."}, "search": ["the learned potential PET-MAD, with D3's dispersion, relaxed 32 placings, and has a work of separation of 0.93 J/m² for this one", "Cu₂ZnGeS₄ ends, before relaxing and in one cell of its face, in CuS, ZnGeS₂ at 1.9 Å (the cut goes through a plane of Cu₂S₂, and leaves it partly filled, with CuS)", "AlNbO₄ ends, before relaxing and in one cell of its face, in O, AlO at 0.4 Å, NbO₂ at 0.9 Å, NbO₂ at 1.6 Å"], "other_endings": [], "bonding": "shortest distance across 1.94 Å (O–Cu, the film's atom first); contacts within 1.17 times their covalent radii and 0.7 Å of both atoms' shortest: O–Cu 2.5 per nm² at 1.94 Å, Nb–S 2.5 per nm² at 2.57 Å", "structure": {"cell_A": [[6.468, 0.0, 0.0], [-2.186, 6.087, 0.0], [0.0, 0.0, 57.6]], "symbols": "Cu S Zn Ge S S S Cu Cu S Zn Ge S S S Cu Cu S Zn Ge S S S Cu Cu S Zn Ge S S S Cu Cu S Zn Ge S S S Cu Cu S Zn Ge S S S Cu O O Al O Nb O O Nb O Al O O O O Al O Nb O O Nb O Al O O O O Al O Nb O O Nb O Al O O O O Al O Nb O O Nb O Al O O O O Al O Nb O O Nb O Al O O O O Al O Nb O O Nb O Al O O", "substrate_atoms": 48, "positions_from_the_learned_potential_A": [[-0.78, 3.65, 7.57], [-1.23, 5.56, 6.84], [1.93, 3.35, 9.33], [4.29, 6.0, 8.73], [2.1, 5.49, 8.67], [-0.02, 2.22, 8.93], [-1.11, 5.36, 10.65], [1.1, 5.99, 10.64], [-1.1, 3.1, 10.75], [3.25, 2.24, 10.82], [-2.19, 6.09, 12.59], [2.14, 3.04, 12.59], [0.0, 2.34, 12.59], [2.08, 5.29, 12.59], [3.24, 2.27, 14.4], [-1.09, 3.04, 14.45], [1.05, 6.09, 14.45], [-1.09, 5.31, 14.51], [2.14, 3.04, 16.31], [-2.19, 6.09, 16.31], [2.14, 5.39, 16.31], [-0.06, 2.25, 16.31], [-1.09, 5.31, 18.12], [1.05, 6.09, 18.18], [-1.09, 3.04, 18.18], [3.24, 2.27, 18.23], [-2.19, 6.09, 20.04], [2.14, 3.04, 20.04], [0.0, 2.34, 20.04], [2.08, 5.29, 20.04], [3.24, 2.27, 21.84], [-1.09, 3.04, 21.9], [1.05, 6.09, 21.9], [-1.09, 5.31, 21.95], [2.11, 3.05, 23.72], [4.28, 6.08, 23.75], [2.14, 5.39, 23.76], [-0.09, 2.25, 23.8], [-1.11, 5.31, 25.57], [3.24, 0.0, 25.66], [-1.05, 2.97, 25.76], [3.24, 2.28, 25.58], [6.21, 0.29, 27.11], [2.16, 3.0, 27.42], [0.01, 2.45, 27.71], [2.06, 5.27, 27.53], [3.49, 2.22, 28.96], [3.09, 0.03, 29.21], [4.78, 3.78, 50.76], [2.22, 4.78, 50.39], [4.03, 5.35, 50.14], [1.45, 0.01, 50.36], [3.2, 0.2, 49.85], [5.31, 0.91, 50.03], [3.1, 2.06, 49.39], [5.22, 2.73, 49.33], [0.53, 3.04, 49.08], [2.21, 3.57, 48.85], [3.93, 4.47, 48.54], [1.13, 5.55, 48.2], [4.86, 2.49, 47.28], [2.21, 3.52, 46.95], [4.0, 4.21, 46.69], [-0.82, 4.9, 46.39], [0.92, 5.26, 46.28], [3.12, 5.82, 46.18], [3.04, 0.95, 45.77], [5.24, 1.52, 45.62], [0.51, 1.91, 45.49], [2.19, 2.55, 45.26], [3.97, 3.26, 45.04], [1.38, 4.27, 44.7], [4.88, 1.34, 43.7], [2.29, 2.35, 43.36], [4.06, 3.06, 43.14], [-0.72, 3.7, 42.92], [1.01, 4.09, 42.79], [3.22, 4.66, 42.63], [0.91, 5.87, 42.21], [5.3, 0.35, 42.06], [0.57, 0.74, 41.93], [2.26, 1.38, 41.71], [4.03, 2.09, 41.49], [1.44, 3.1, 41.14], [4.94, 0.17, 40.15], [2.35, 1.18, 39.81], [4.13, 1.9, 39.59], [-0.66, 2.53, 39.36], [1.08, 2.92, 39.23], [3.28, 3.49, 39.07], [0.98, 4.7, 38.66], [3.18, 5.27, 38.5], [-1.55, 5.66, 38.37], [2.32, 0.21, 38.15], [4.1, 0.93, 37.93], [1.5, 1.93, 37.59], [2.82, 5.09, 36.59], [2.41, 0.01, 36.25], [4.19, 0.73, 36.03], [5.87, 1.37, 35.8], [1.14, 1.76, 35.67], [3.34, 2.31, 35.53], [1.07, 3.54, 35.13], [3.27, 4.09, 34.98], [-1.46, 4.46, 34.86], [0.2, 5.14, 34.64], [1.99, 5.85, 34.37], [1.52, 0.78, 34.0], [2.92, 3.88, 33.07], [0.29, 4.91, 32.78], [2.07, 5.67, 32.5], [5.93, 0.16, 32.18], [1.22, 0.52, 32.02], [3.37, 1.17, 31.97], [1.11, 2.31, 31.39], [3.27, 2.99, 31.4], [5.04, 3.29, 31.27], [0.26, 3.96, 31.24], [2.0, 4.57, 30.88], [-0.46, 5.55, 30.47]], "relaxed_positions_A": [[-0.78, 3.65, 7.57], [-1.23, 5.56, 6.84], [1.93, 3.35, 9.33], [4.29, 6.0, 8.73], [2.1, 5.49, 8.67], [-0.02, 2.22, 8.93], [-1.11, 5.36, 10.65], [1.1, 5.99, 10.64], [-1.1, 3.1, 10.75], [3.25, 2.24, 10.82], [-2.19, 6.09, 12.59], [2.14, 3.04, 12.59], [0.0, 2.34, 12.59], [2.08, 5.29, 12.59], [3.24, 2.27, 14.4], [-1.09, 3.04, 14.45], [1.05, 6.09, 14.45], [-1.09, 5.31, 14.51], [2.14, 3.04, 16.31], [-2.19, 6.09, 16.31], [2.14, 5.39, 16.31], [-0.06, 2.25, 16.31], [-1.09, 5.31, 18.12], [1.05, 6.09, 18.18], [-1.09, 3.04, 18.18], [3.24, 2.27, 18.23], [-2.19, 6.09, 20.04], [2.14, 3.04, 20.04], [0.0, 2.34, 20.04], [2.08, 5.29, 20.04], [3.24, 2.27, 21.84], [-1.09, 3.04, 21.9], [1.05, 6.09, 21.9], [-1.09, 5.31, 21.95], [2.11, 3.04, 23.73], [4.27, 6.08, 23.75], [2.13, 5.38, 23.76], [-0.09, 2.25, 23.8], [-1.11, 5.3, 25.58], [3.23, -0.02, 25.64], [-1.06, 2.97, 25.75], [3.23, 2.26, 25.59], [6.21, 0.26, 27.13], [2.15, 2.99, 27.43], [-0.01, 2.43, 27.71], [2.04, 5.26, 27.53], [3.46, 2.2, 28.99], [3.07, -0.01, 29.18], [4.79, 3.8, 50.8], [2.23, 4.8, 50.43], [4.04, 5.37, 50.17], [1.46, 0.03, 50.39], [3.21, 0.22, 49.89], [5.31, 0.93, 50.07], [3.11, 2.08, 49.43], [5.23, 2.75, 49.37], [0.54, 3.06, 49.12], [2.22, 3.6, 48.89], [3.94, 4.49, 48.57], [1.14, 5.57, 48.23], [4.87, 2.51, 47.32], [2.22, 3.54, 46.98], [4.01, 4.23, 46.72], [-0.81, 4.92, 46.42], [0.93, 5.28, 46.32], [3.13, 5.84, 46.21], [3.05, 0.97, 45.81], [5.25, 1.54, 45.65], [0.52, 1.93, 45.52], [2.2, 2.57, 45.3], [3.98, 3.28, 45.08], [1.38, 4.29, 44.74], [4.89, 1.36, 43.74], [2.29, 2.37, 43.4], [4.07, 3.08, 43.18], [-0.72, 3.72, 42.96], [1.02, 4.11, 42.83], [3.23, 4.68, 42.67], [0.92, 5.89, 42.25], [5.31, 0.37, 42.1], [0.58, 0.76, 41.97], [2.27, 1.4, 41.74], [4.04, 2.11, 41.52], [1.45, 3.12, 41.18], [4.95, 0.19, 40.18], [2.36, 1.2, 39.84], [4.13, 1.92, 39.62], [-0.65, 2.55, 39.4], [1.09, 2.94, 39.27], [3.29, 3.51, 39.11], [0.99, 4.72, 38.69], [3.19, 5.29, 38.54], [-1.54, 5.68, 38.41], [2.33, 0.23, 38.19], [4.11, 0.95, 37.97], [1.51, 1.95, 37.62], [2.83, 5.11, 36.62], [2.42, 0.03, 36.29], [4.2, 0.75, 36.06], [5.88, 1.39, 35.84], [1.15, 1.78, 35.71], [3.35, 2.33, 35.57], [1.07, 3.57, 35.16], [3.27, 4.11, 35.01], [-1.46, 4.5, 34.9], [0.2, 5.17, 34.66], [2.0, 5.88, 34.41], [1.53, 0.79, 34.04], [2.93, 3.91, 33.1], [0.3, 4.93, 32.81], [2.09, 5.7, 32.53], [5.95, 0.17, 32.21], [1.24, 0.54, 32.05], [3.38, 1.2, 32.01], [1.12, 2.34, 31.42], [3.27, 3.02, 31.42], [5.05, 3.33, 31.28], [0.27, 3.99, 31.27], [2.01, 4.6, 30.92], [-0.45, 5.58, 30.5]], "largest_force_eV_per_A": 0.051}, "notes_on_the_results": {"warnings": ["Cu₂ZnGeS₄'s bare levels, and so the dipole, are those of its partly filled plane, and may be far from a real surface's. So may the line-up, where the crystals hardly bond."]}, "run_times": ["structure search with the learned potential PET-MAD and D3 (120 atoms): 390 s on 16 vCPUs (AMD EPYC).", "r²SCAN+rVV10 potentials and edges of a bulk crystal in our DFT code, 2 runs (8 to 12 atoms): 6 to 7 s each on 16 vCPUs (AMD EPYC).", "HSE06 band edges of a bulk crystal in our DFT code, 2 runs (8 to 12 atoms): 10 to 18 s each on 16 vCPUs (AMD EPYC).", "r²SCAN+rVV10 relaxation of a slab in our DFT code, 3 runs (48 to 120 atoms): 66 to 2,488 s each on 16 vCPUs (AMD EPYC, Intel Xeon).", "r²SCAN+rVV10 single point of a slab in our DFT code, 3 runs (48 to 120 atoms): 42 to 280 s each on 16 vCPUs (Intel Xeon)."]}